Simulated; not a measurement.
{"series": "Reactions with BBr3 in the gas: exchange of ligands, by its B–Br, at a precursor's CH3", "what_changes": "the precursor, which may be a fragment of one or the product of its earlier exchanges, and may never have been made", "about": "These values are gathered from the members' own records, and the series may have further members that aren't given here. A pair of members is compared in the methods that have both. The methods disagree on it if two put it in opposite orders, each by more than any stated margin, and it's otherwise too close to tell if one is within that margin. Signs are counted likewise. A percentage is null where the mean size is within the margin. Agreement between methods doesn't show that they're right.", "quantities": [{"quantity": "the reaction's enthalpy at 298 K, in kJ/mol", "methods_and_checks": ["Single points in def2-TZVPD in PySCF, on ωB97X-D3(BJ) structures (or in a few cases ωB97X-V's) that the learned potential OrbMol-v2 proposed, with harmonic thermal terms. Each is one reaction of free molecules in the gas, which was listed by rule, and the pair may react faster in another way. Against measurements on small molecules, ωB97M-V missed three of our five marks. Its reaction enthalpies are off by 7 kJ/mol on average (8%) in 27 cases with no transition metal, which passed, and by 20 (24%) in 14 with one, which missed. Its 16 rates of abstraction are off threefold on average, which passed. Its 12 other rates are off twentyfold, and their changes between like cases by 106%, which missed. The worst are its only two of transition metals: Ti(NMe2)4 with NH3 is ten million times too slow, for no known reason, and Fe(CO)4 with H2, which changes spin, 20,000 times too fast. Its 20 activation energies are off by 7 kJ/mol (42%), which missed. In that order CCSD(T), which lacks that Ti case, is off by 6%, 16%, elevenfold, eightfold and 21%. Four more cases have no calculated rate. Nearly all the rates are of silanes and germanes, and none is of Mo, W, Ru, Rh or Ir, nor of an exchange between centres, a silylation, an addition to an oxo or a transfer of O."], "members": [{"member": "Al(CH3)2Cl + BBr3 → Al(CH3)BrCl + BBr2CH3", "ωB97M-V": -107.0, "PW6B95-D3(BJ)": -105.2, "PBE0-D3(BJ)": -105.7, "r²SCAN-D4": -106.3}, {"member": "AlH(CH3)2 + BBr3 → AlH(CH3)Br + BBr2CH3", "note": "Its own record has doubts.", "ωB97M-V": -120.5, "PW6B95-D3(BJ)": -118.3, "PBE0-D3(BJ)": -119.0, "r²SCAN-D4": -119.2}, {"member": "Ga(CH3)3 + BBr3 → Ga(CH3)2Br + BBr2CH3", "ωB97M-V": -113.2, "PW6B95-D3(BJ)": -113.0, "PBE0-D3(BJ)": -113.3, "r²SCAN-D4": -113.2}, {"member": "In(CH3)3 + BBr3 → In(CH3)2Br + BBr2CH3", "ωB97M-V": -131.4, "PW6B95-D3(BJ)": -132.2, "PBE0-D3(BJ)": -132.3, "r²SCAN-D4": -133.9}], "agreement": {"margin": 4.0, "all methods": {"on_each_member's_sign": {"agree": 4, "disagree": 0}, "on_each_pair's_order": {"agree": 6, "disagree": 0}}, "PW6B95-D3(BJ) against ωB97M-V": {"on_each_member's_sign": {"agree": 4, "disagree": 0}, "on_each_pair's_order": {"agree": 6, "disagree": 0}, "mean_difference": 0.85, "mean_absolute_difference_as_percent_of_the_mean_size": 1.1, "mean_absolute_difference_in_changes_between_members_as_percent_of_their_mean_size": 13.2}, "PBE0-D3(BJ) against ωB97M-V": {"on_each_member's_sign": {"agree": 4, "disagree": 0}, "on_each_pair's_order": {"agree": 6, "disagree": 0}, "mean_difference": 0.45, "mean_absolute_difference_as_percent_of_the_mean_size": 0.8, "mean_absolute_difference_in_changes_between_members_as_percent_of_their_mean_size": 10.7}, "r²SCAN-D4 against ωB97M-V": {"on_each_member's_sign": {"agree": 4, "disagree": 0}, "on_each_pair's_order": {"agree": 6, "disagree": 0}, "mean_difference": -0.125, "mean_absolute_difference_as_percent_of_the_mean_size": 1.0, "mean_absolute_difference_in_changes_between_members_as_percent_of_their_mean_size": 15.0}}}, {"quantity": "the enthalpy of the fastest path's highest saddle over the free reactants at 298 K, in kJ/mol", "methods_and_checks": ["Single points in def2-TZVPD in PySCF, on ωB97X-D3(BJ) structures (or in a few cases ωB97X-V's) that the learned potential OrbMol-v2 proposed, with harmonic thermal terms. Each is one reaction of free molecules in the gas, which was listed by rule, and the pair may react faster in another way. Against measurements on small molecules, ωB97M-V missed three of our five marks. Its reaction enthalpies are off by 7 kJ/mol on average (8%) in 27 cases with no transition metal, which passed, and by 20 (24%) in 14 with one, which missed. Its 16 rates of abstraction are off threefold on average, which passed. Its 12 other rates are off twentyfold, and their changes between like cases by 106%, which missed. The worst are its only two of transition metals: Ti(NMe2)4 with NH3 is ten million times too slow, for no known reason, and Fe(CO)4 with H2, which changes spin, 20,000 times too fast. Its 20 activation energies are off by 7 kJ/mol (42%), which missed. In that order CCSD(T), which lacks that Ti case, is off by 6%, 16%, elevenfold, eightfold and 21%. Four more cases have no calculated rate. Nearly all the rates are of silanes and germanes, and none is of Mo, W, Ru, Rh or Ir, nor of an exchange between centres, a silylation, an addition to an oxo or a transfer of O."], "members": [{"member": "Al(CH3)2Cl + BBr3 → Al(CH3)BrCl + BBr2CH3", "ωB97M-V": 9.7, "PW6B95-D3(BJ)": 6.5, "PBE0-D3(BJ)": 3.6, "r²SCAN-D4": 7.7}, {"member": "AlH(CH3)2 + BBr3 → AlH(CH3)Br + BBr2CH3", "note": "Its own record has doubts.", "ωB97M-V": 2.7, "PW6B95-D3(BJ)": -0.8, "PBE0-D3(BJ)": -3.1, "r²SCAN-D4": -0.2}, {"member": "Ga(CH3)3 + BBr3 → Ga(CH3)2Br + BBr2CH3", "ωB97M-V": 17.0, "PW6B95-D3(BJ)": 16.6, "PBE0-D3(BJ)": 13.8, "r²SCAN-D4": 15.0}, {"member": "In(CH3)3 + BBr3 → In(CH3)2Br + BBr2CH3", "ωB97M-V": 12.6, "PW6B95-D3(BJ)": 12.2, "PBE0-D3(BJ)": 10.9, "r²SCAN-D4": 11.0}], "agreement": {"margin": 4.0, "all methods": {"on_each_member's_sign": {"agree": 2, "disagree": 0, "too_close_to_tell": 2}, "on_each_pair's_order": {"agree": 4, "disagree": 0, "too_close_to_tell": 2}}, "PW6B95-D3(BJ) against ωB97M-V": {"on_each_member's_sign": {"agree": 3, "disagree": 0, "too_close_to_tell": 1}, "on_each_pair's_order": {"agree": 5, "disagree": 0, "too_close_to_tell": 1}, "mean_difference": -1.87, "mean_absolute_difference_as_percent_of_the_mean_size": 17.9, "mean_absolute_difference_in_changes_between_members_as_percent_of_their_mean_size": 26.4}, "PBE0-D3(BJ) against ωB97M-V": {"on_each_member's_sign": {"agree": 2, "disagree": 0, "too_close_to_tell": 2}, "on_each_pair's_order": {"agree": 4, "disagree": 0, "too_close_to_tell": 2}, "mean_difference": -4.2, "mean_absolute_difference_as_percent_of_the_mean_size": 40.0, "mean_absolute_difference_in_changes_between_members_as_percent_of_their_mean_size": 34.5}, "r²SCAN-D4 against ωB97M-V": {"on_each_member's_sign": {"agree": 3, "disagree": 0, "too_close_to_tell": 1}, "on_each_pair's_order": {"agree": 4, "disagree": 0, "too_close_to_tell": 2}, "mean_difference": -2.12, "mean_absolute_difference_as_percent_of_the_mean_size": 20.2, "mean_absolute_difference_in_changes_between_members_as_percent_of_their_mean_size": 8.5}}}]}